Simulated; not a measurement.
{"property": "nucleation of a metal on a surface: a small cluster, flat against heaped", "metal": "Bi", "atoms": 5, "substrate": "bare β-Mo₂N(001)", "series": ["Bi clusters on bare β-Mo₂N(001), by the number of atoms", "Clusters of 5 atoms on bare β-Mo₂N(001), by the metal", "Clusters of 5 Bi atoms, by the substrate"], "slab": "The slab was cut from the bulk crystal, with 4 atomic layers. The lowest 2 are held at the bulk's places. Its cell has 96 atoms. In r²SCAN+rVV10 this slab is slightly lower with weak magnetic moments, which may be an artefact of the functional.", "method": "Plane-wave PAW DFT, with a dipole correction, a 3×3 k-mesh and 0.15 eV of Gaussian smearing, from which the energies are extrapolated to none. PBEsol (cutoff 510 eV) chose the structures. r²SCAN+rVV10 (510 eV) and RPBE (510 eV) relaxed those again wherever they give a value, with no wider search. All are on r²SCAN+rVV10's lattice. In the DFT code each final energy had a search for lower electronic states with collinear spins, which doesn't try every magnetic order. There is no spin–orbit, zero-point or thermal term, and no vibrations were calculated. The free atom is in each method's lowest state, which needn't be the real atom's.", "search": "The learned potentials PET-MAD-S v1.6.0 and PET-OMat-S v1.0.0 (with D3) and a third one relaxed 530 random, grown and altered starts, and any that split or came within 4.3 Å of its periodic image was dropped. PBEsol at 450 eV on a 2×2 k-mesh shifted off Γ began to relax 13 of their low structures, and went on with 6, of which 3 had the full settings. A potential also chose some of the relaxations' steps, but every structure here ends on DFT's own forces (at most 0.06 eV/Å, or 0.08 in the other relaxed methods).", "definitions": "A cluster is heaped if an atom sits on top of others, or stands over 1.2 Å above one and clearly further from the slab, so an upright one counts. Any other is called flat, and can be tilted, puckered or even three-dimensional. Either may be a saddle. One under which a bond of the slab has parted counts apart, as reacted. Reactions, alloying and defects weren't searched for. But for their difference, the energies are of the lower of flat and heaped, and a positive binding is a gain.", "known_errors": "This method missed our own marks against measurements. In r²SCAN+rVV10, dimers' binding on metals had a median error of 47% (0.09 eV; always guessing the measured median gives 34%), too strong in 6 of 14, with the right sign in 10 of 11 changes over 0.1 eV. Lone atoms' binding, nearly all on metals, had a median error of 26% (0.53 eV; always guessing the measured median gives 15%), too strong in 21 of 26, with the right sign in 48 of 62 changes over 0.1 eV. Whether the flat cluster of six is the lower gave the observed wetting in 50 of 59 pairs, and wrongly said 'wets' in 9 and 'does not wet' in 0, while guessing that metals alone are wetted gets 50. No nitride, silica or passivated face was among these. A search of twice the effort from another seed, on 25 random pairs of this sort, ended over 0.1 eV lower for 8 of 129 structures and as much higher for 1 (by at most 1.2 eV, or 11% of that one's binding against free atoms). It found 6 forms that the first hadn't, and missed 3. With a denser mesh (and a metal one layer thicker) or a wider sheet, the binding per atom of 12 clusters of four against free atoms moved by at most 0.09 eV (2%). Heaped less flat moved by at most 0.11 eV (10% of its mean size), but for one case whose new search missed the lowest heap, by 2.0 eV.", "doubts": ["Some of these results are doubtful; see the notes after them."], "energies_eV": {"binding per atom, against lone adatoms": {"PBEsol": -0.37, "r²SCAN+rVV10": -0.41, "RPBE": -0.38}, "binding of the last atom, against a lone adatom": {"PBEsol": -0.25, "r²SCAN+rVV10": -0.32}, "binding per atom, against free atoms": {"PBEsol": 4.11, "r²SCAN+rVV10": 3.77, "RPBE": 3.01}, "binding against two clusters, of 3 and 2 atoms": {"PBEsol": 0.86, "r²SCAN+rVV10": 0.75, "RPBE": 0.54}}, "agreement_on_the_sign": {"binding per atom, against lone adatoms": "all 3 methods agree"}, "structures_in_PBEsol": {"surface_cell_ang": [[12.01, 0.0], [0.0, 12.01]], "flat": {"shape": "planar", "raised_atoms": 0, "distances_between_neighbours_ang": [3.16, 3.16, 3.16, 3.16], "each_atom's_nearest_in_the_slab_ang": ["Mo 2.89, Mo 2.94, Mo 3.00, Mo 3.07", "Mo 2.89, Mo 2.94, Mo 3.00, Mo 3.07", "Mo 2.89, Mo 2.94, Mo 3.00, Mo 3.07", "N 2.68", "Mo 2.89, Mo 2.94, Mo 3.00, Mo 3.07"], "heights_over_the_clean_slab's_highest_atom_but_H_ang": [1.83, 1.83, 1.83, 2.33, 1.83], "largest_move_of_a_slab_atom_but_H_ang": 0.34, "bader_charge_e": -0.53, "atoms'_Hirshfeld_moments_muB": [0.0, 0.0, 0.0, 0.0, 0.0], "moment_of_the_cell_muB": 0.0, "work_function_eV": 4.1, "binding_within_the_cluster_lifted_off_and_frozen_eV": 5.2, "binding_of_that_frozen_cluster_to_the_slab_eV": 15.33, "distance_to_its_periodic_image_ang": 5.8, "atoms_from_its_middle_ang": ["Bi -0.02 -3.12 -0.10", "Bi -3.12 -0.03 -0.10", "Bi 0.03 3.12 -0.10", "Bi 0.00 0.00 0.40", "Bi 3.12 0.03 -0.10"], "nearest_slab_atoms_ang": ["N 0.00 0.00 -2.27", "Mo 1.47 -4.43 -2.20", "Mo -4.42 1.47 -2.20", "Mo 4.43 -1.47 -2.20", "Mo -1.47 4.43 -2.20", "Mo -4.48 -1.45 -2.28", "Mo -1.45 -4.48 -2.28", "Mo 1.45 4.48 -2.28", "Mo 4.49 1.45 -2.28", "Mo 1.65 1.65 -2.15", "Mo -1.65 -1.65 -2.15", "Mo 1.48 -1.47 -2.22", "Mo -1.47 1.48 -2.22"]}, "heaped": {"shape": "three-dimensional", "raised_atoms": 1, "distances_between_neighbours_ang": [2.99, 3.01, 3.01, 3.28, 3.3, 3.46, 3.65], "each_atom's_nearest_in_the_slab_ang": ["N 2.74, Mo 2.98, Mo 3.12", "N 2.61, Mo 2.91", "N 2.81, Mo 2.87, Mo 3.17", "Mo 2.92, Mo 2.95, Mo 2.96, Mo 3.01", "Mo 4.87"], "heights_over_the_clean_slab's_highest_atom_but_H_ang": [2.32, 2.16, 2.29, 1.82, 4.29], "largest_move_of_a_slab_atom_but_H_ang": 0.37, "bader_charge_e": -0.17, "atoms'_Hirshfeld_moments_muB": [0.0, 0.0, 0.0, 0.0, 0.0], "moment_of_the_cell_muB": 0.0, "work_function_eV": 4.11, "binding_within_the_cluster_lifted_off_and_frozen_eV": 8.72, "binding_of_that_frozen_cluster_to_the_slab_eV": 8.2, "distance_to_its_periodic_image_ang": 7.3, "atoms_from_its_middle_ang": ["Bi 1.26 0.62 -0.25", "Bi -1.14 2.84 -0.42", "Bi -1.26 -1.50 -0.29", "Bi 2.15 -2.69 -0.76", "Bi -1.01 0.72 1.71"], "nearest_slab_atoms_ang": ["N -0.84 3.40 -2.95", "N 2.27 0.35 -2.78", "N -0.85 -2.73 -2.78", "Mo -2.32 -1.15 -2.93", "Mo -2.37 1.80 -2.84", "Mo 3.64 -4.11 -2.83", "Mo 0.67 -1.13 -2.77", "Mo 0.73 -4.12 -2.92", "Mo 0.63 1.86 -2.88", "Mo 3.65 -1.22 -2.92"]}}, "lone_adatom": {"binding_against_the_free_atom_eV": {"PBEsol": 4.47, "r²SCAN+rVV10": 4.18, "RPBE": 3.39}, "in_PBEsol": {"each_atom's_nearest_in_the_slab_ang": ["Mo 2.89, Mo 2.89, Mo 2.93, Mo 2.93"], "heights_over_the_clean_slab's_highest_atom_but_H_ang": [1.75], "largest_move_of_a_slab_atom_but_H_ang": 0.07, "bader_charge_e": -0.26, "atoms'_Hirshfeld_moments_muB": [0.0], "moment_of_the_cell_muB": 0.0, "work_function_eV": 4.11}}, "free_atom's_unpaired_electrons": {"PBEsol": 3.0, "r²SCAN+rVV10": 3.0, "RPBE": 3.0}, "clean_slab_in_PBEsol": {"work_function_eV": 3.91}, "other_runs": "Those of the lone adatom, the clean slab and the other references are in this pair's record of two atoms, and each smaller cluster's in its own.", "notes_on_the_results": {"doubts": ["With 5 Bi, a heaped structure that was about 0.7 eV lower on the rough settings didn't keep that form as it was relaxed further. So the heaped one that is left lies high, and the energies that would rest on it are left out.", "The clean slab is magnetic in r²SCAN+rVV10, which may be an artefact, and the energies there include whatever of that magnetism the metal quenches."]}, "run_times": ["relaxations with a learned potential, and not DFT, 4 runs (101 atoms): 1 to 28 s each on one shared H100.", "search for a cluster's structures on the learned potential PET-MAD-S v1.6.0 (101 atoms): 868 s on 8 vCPUs (AMD EPYC).", "search for a cluster's structures on the learned potential PET-OMat-S v1.0.0 (101 atoms): 852 s on 8 vCPUs (AMD EPYC).", "PBEsol points of a first look at a cluster, in the DFT code, 3 runs (101 atoms): 78 to 129 s each on 8 vCPUs (AMD EPYC).", "PBEsol points of a first look at a cluster (first steps chosen on PET-MAD-S v1.6.0, corrected to them), in the DFT code, 5 runs (101 atoms): 88 to 202 s each on 8 vCPUs (AMD EPYC).", "PBEsol points of a first look at a cluster (first steps chosen on PET-OMat-S v1.0.0, corrected to them), in the DFT code, 5 runs (101 atoms): 86 to 225 s each on 8 vCPUs (AMD EPYC, Intel Xeon).", "PBEsol points that relax a cluster (first steps chosen on PET-OMat-S v1.0.0, corrected to them), in the DFT code, 3 runs (101 atoms): 161 to 393 s each on 8 vCPUs (Intel Xeon).", "PBEsol points that relax a cluster (first steps chosen on PET-MAD-S v1.6.0, corrected to them), in the DFT code, 2 runs (101 atoms): 108 to 675 s each on 8 vCPUs (Intel Xeon).", "PBEsol points that relax a cluster, in the DFT code (101 atoms): 138 s on 8 vCPUs (Intel Xeon).", "PBEsol points that relax a cluster, with the search for lower states (first steps chosen on PET-OMat-S v1.0.0, corrected to them), in the DFT code, 2 runs (101 atoms): 486 to 1,129 s each on 32 vCPUs (AMD EPYC, Intel Xeon).", "PBEsol points that relax a cluster, with the search for lower states (first steps chosen on PET-MAD-S v1.6.0, corrected to them), in the DFT code (101 atoms): 1,020 s on 32 vCPUs (Intel Xeon).", "r²SCAN+rVV10 points that relax a cluster, with the search for lower states (first steps chosen on PET-OMat-S v1.0.0, corrected to them), in the DFT code, 2 runs (101 atoms): 819 to 1,265 s each on 32 vCPUs (AMD EPYC).", "RPBE points that relax a cluster, with the search for lower states (first steps chosen on PET-OMat-S v1.0.0, corrected to them), in the DFT code, 2 runs (101 atoms): 582 to 592 s each on 32 vCPUs (AMD EPYC).", "PBEsol single points of a cluster lifted off its slab, with the search for lower states, in the DFT code, 2 runs (5 atoms): 34 to 42 s each on 8 vCPUs (AMD EPYC)."]}